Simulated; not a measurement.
{"material": "amorphous Sb₁₇Ge₁₆Se₆₇", "family": "chalcogenide glasses", "design": {"Ge": 16, "As": 0, "Sb": 17, "Si": 0, "Ga": 0, "chalcogens": {"Se": 100}}, "nominal_atomic_percent": {"Sb": 17, "Ge": 16, "Se": 67.0}, "method": "One small cell of this glass, which a learned potential quenched from the melt. r²SCAN-D3 in the DFT code relaxed the atoms without spin, in a cell whose volume the potential had set, and HSE06 was run on the result. A gap lies between a cell's highest filled and lowest empty levels at Γ. The gap without tail states leaves about four orbitals per hundred atoms out of each band. The formation energy is from the elements' crystals, with no correction. The quench is many orders of magnitude faster than any real melt's, and the glass has no hydrogen or pores, so a deposited film may be denser or lighter. This composition may crystallise or unmix when it is really melted. In tests r²SCAN-D3 lowered the potential's resting cells by 20 to 75 meV/atom, so the potential's structures are approximate.", "check_against_measurements": "None of these values has been checked against measurements.", "atoms_in_the_cell": {"Ge": 13, "Sb": 14, "Se": 55}, "shows_crystalline_order": false, "formation_energy_ev_per_atom": -0.153, "relaxation": {"converged": true, "steps": 12, "energy_change_ev": -1.745, "largest_force_left_ev_per_angstrom": 0.045}, "structure_from_the_learned_potential": {"cubic_cell_side_angstrom": 13.69, "positions_angstrom": {"Ge": [[12.299, 0.492, 12.728], [8.007, 11.002, 7.844], [3.582, 12.387, 7.755], [6.764, 12.908, 1.787], [13.391, 3.56, 3.389], [11.979, 10.543, 12.383], [6.209, 4.71, 6.249], [9.12, 12.716, 4.867], [12.779, 5.248, 5.207], [0.688, 8.107, 3.633], [11.84, 1.426, 5.515], [10.693, 9.491, 8.445], [5.489, 2.855, 2.485]], "Sb": [[1.548, 1.942, 0.004], [11.205, 4.216, 0.693], [8.868, 9.125, 11.777], [3.427, 6.236, 9.915], [3.621, 5.836, 3.23], [1.485, 1.683, 6.305], [5.374, 10.424, 13.611], [6.151, 8.293, 5.136], [12.243, 10.704, 2.934], [3.737, 2.448, 9.11], [8.954, 3.484, 3.869], [9.09, 1.079, 10.861], [1.821, 11.896, 12.816], [7.543, 4.3, 10.322]], "Se": [[4.032, 4.213, 1.185], [2.235, 7.636, 1.894], [5.493, 7.387, 11.118], [8.886, 13.62, 2.663], [12.428, 12.482, 11.056], [6.594, 3.184, 8.091], [7.585, 3.47, 1.655], [13.337, 2.467, 11.948], [10.197, 11.8, 8.419], [1.768, 2.457, 3.726], [11.675, 1.847, 3.152], [1.501, 12.466, 8.918], [5.346, 13.204, 9.152], [4.87, 6.607, 6.687], [10.033, 0.857, 13.307], [11.347, 8.764, 10.685], [13.676, 4.715, 1.335], [5.027, 3.216, 4.819], [7.067, 11.954, 5.859], [8.891, 6.751, 12.902], [3.171, 0.536, 12.279], [8.258, 5.48, 5.466], [13.394, 13.397, 5.689], [0.787, 10.41, 4.249], [11.193, 6.376, 12.922], [9.99, 3.428, 10.232], [10.522, 10.805, 4.941], [1.502, 9.347, 10.101], [2.724, 3.999, 7.33], [6.623, 12.86, 13.13], [0.122, 9.794, 13.622], [1.2, 1.1, 9.127], [3.531, 0.007, 5.825], [12.142, 8.101, 2.833], [10.317, 5.429, 2.805], [5.835, 7.143, 2.827], [4.025, 9.863, 5.036], [11.128, 6.733, 6.289], [12.403, 8.551, 7.078], [4.804, 7.646, 13.329], [0.03, 13.599, 0.9], [3.26, 11.248, 1.169], [3.469, 3.994, 11.229], [1.129, 6.533, 5.43], [10.0, 10.499, 13.673], [6.867, 2.165, 11.636], [8.549, 8.676, 7.786], [6.593, 10.587, 2.277], [9.677, 0.893, 6.319], [12.647, 3.332, 6.805], [4.891, 0.541, 2.546], [1.455, 7.293, 11.25], [6.563, 11.243, 9.727], [3.798, 10.017, 7.362], [3.33, 10.458, 11.131]]}}, "structure_relaxed_by_dft": {"cubic_cell_side_angstrom": 13.69, "positions_angstrom": {"Ge": [[12.401, 0.649, 12.685], [8.097, 10.969, 7.789], [3.556, 12.226, 7.666], [6.788, 13.036, 1.505], [13.368, 3.612, 3.464], [11.826, 10.661, 12.394], [6.246, 4.591, 6.358], [9.053, 12.646, 4.773], [12.65, 5.196, 5.31], [0.597, 8.169, 3.659], [11.744, 1.401, 5.569], [10.713, 9.451, 8.461], [5.56, 2.888, 2.551]], "Sb": [[1.796, 2.031, 13.198], [11.111, 4.352, 0.829], [8.687, 9.05, 11.997], [3.276, 6.175, 10.017], [3.626, 6.019, 3.442], [1.439, 1.587, 6.422], [5.282, 10.506, 13.243], [6.21, 8.225, 5.172], [12.329, 10.858, 2.897], [3.969, 2.395, 9.234], [8.9, 3.611, 3.949], [8.907, 1.051, 11.303], [1.713, 11.878, 12.409], [7.929, 4.516, 10.374]], "Se": [[3.848, 4.21, 1.558], [2.195, 7.607, 1.987], [5.454, 7.49, 10.746], [8.678, 0.159, 2.77], [12.179, 12.587, 11.026], [6.539, 3.222, 8.311], [7.573, 3.791, 1.72], [13.356, 2.553, 11.675], [10.305, 11.766, 8.241], [1.781, 2.688, 4.02], [11.649, 1.959, 3.234], [1.371, 12.308, 8.67], [5.341, 13.043, 9.101], [4.917, 6.504, 6.736], [10.248, 0.93, 13.555], [11.139, 8.827, 10.814], [13.669, 4.589, 1.36], [5.576, 2.762, 4.951], [7.061, 11.858, 5.844], [8.852, 6.7, 13.054], [3.271, 0.472, 11.852], [8.242, 5.566, 5.634], [13.282, 13.372, 5.76], [0.828, 10.444, 4.28], [11.236, 6.485, 13.079], [10.112, 3.241, 10.196], [10.333, 10.683, 4.628], [1.368, 8.839, 10.168], [2.706, 3.784, 7.483], [6.923, 13.167, 12.888], [13.675, 9.896, 13.497], [1.195, 0.868, 9.012], [3.483, 0.005, 5.833], [12.085, 8.276, 2.813], [10.37, 5.568, 3.033], [5.915, 7.123, 2.867], [3.973, 9.601, 4.965], [11.065, 6.624, 6.522], [12.494, 8.425, 7.267], [5.565, 7.705, 13.097], [0.245, 0.17, 0.724], [3.159, 11.237, 0.78], [3.733, 3.954, 11.302], [0.94, 6.592, 5.492], [9.879, 10.592, 0.045], [6.959, 2.643, 11.904], [8.561, 8.604, 7.96], [6.484, 10.707, 1.907], [9.581, 0.786, 6.292], [12.559, 3.244, 6.904], [4.854, 0.637, 2.222], [1.548, 7.065, 11.699], [6.555, 11.124, 9.586], [3.671, 9.868, 7.289], [3.159, 10.246, 10.771]]}}, "run_times": ["a learned potential's quench at 0.5 K/ps in LAMMPS, 4 melts to a run, 4 runs (400 atoms): 5,099 to 5,782 s each on 4 vCPUs (AMD EPYC, Intel Xeon).", "a learned potential's quench of 6 small cells in LAMMPS (81 atoms): 188 s on 4 vCPUs (AMD EPYC).", "r²SCAN-D3 relaxation, 6 runs (81 to 82 atoms): 154 to 469 s each on 16 vCPUs (AMD EPYC, Intel Xeon).", "r²SCAN-D3 single point, 6 runs (81 to 82 atoms): 14 to 42 s each on 16 vCPUs (Intel Xeon).", "HSE06 single point, 6 runs (81 to 82 atoms): 44 to 81 s each on 16 vCPUs (Intel Xeon)."]}